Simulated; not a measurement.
{"formula": "Zr4VN4", "space_group": "I4/m", "property": "Bader charges", "method": {"name": "r²SCAN, with Bader's analysis of the density", "program": "our DFT code", "known_error": "In our tests on over 100 crystals, our DFT code's and VASP's mean charges of an element differed by 0.01 e in the median, and by about 0.3 e at most, in perchlorates, where our DFT code's match a calculation with all the electrons."}, "notes": ["A Bader charge is not an oxidation state: in a salt it's usually smaller, and in an alloy it also counts how the atoms share the space.", "Our own script averages the atoms' charges, and gives any maximum of the density on a bond between two like atoms of a non-metal or metalloid to those atoms.", "Electrons between the atoms, as in an electride, count as an atom's unless the density has a maximum there.", "The remaining notes are on the crystal's structure and ground state.", "r²SCAN can give a metal moments that are too large, or that the real one lacks, and can choose the wrong order."], "caution": "The crystal's structure or ground state is in some doubt; see the notes after the results.", "structure": {"cell": {"a": 7.047, "c": 4.612}, "sites": [["Zr", "8h", 0.1959, 0.394, 0], ["V", "2a", 0, 0, 0], ["N", "8h", 0.0973, 0.705, 0]], "relaxed_in": "r²SCAN", "starting_structure": "a guess, made by putting other elements into a known structure and scaling its cell"}, "values": {"mean_charges_e": {"Zr": 1.79, "V": 0.6, "N": -1.94}, "mean_basin_volumes_Å3": {"Zr": 12.7, "V": 14.9, "N": 12.2}}, "ground_state": {"method": "r²SCAN", "program": "our DFT code", "energy_above_hull_meV_per_atom": 100, "magnetic_order": "antiferromagnetic", "kind_of_order_is_decided_in_this_method": false}, "notes_on_the_results": {"notes": ["The remaining notes are on the crystal's structure and ground state.", "The magnetic order is undecided, since the lowest states are too close to rank with confidence.", "The ground state's bands, in r²SCAN, touch or overlap only slightly, and that functional can close a real gap."]}, "run_times": {"this_property": ["Our DFT code, r²SCAN single point with Bader charges (36 atoms, 192 k-points, spin-polarised): 58 s on 16 vCPUs (AMD EPYC)."]}}